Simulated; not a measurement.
{"material": "Pnnm RuAs₂(010) on Imma MgB₇(001)", "family": "junctions of semiconductors and insulators", "design": {"substrate": "MgB7", "film": "RuAs2", "fit": 1}, "method": "One abrupt interface between two stoichiometric slabs in vacuum, at 0 K, with the film strained to the substrate. Indices are on the axes of each space group's standard setting. Each crystal was relaxed beforehand in r²SCAN+rVV10 in VASP. The learned potential PET-MAD ranked its faces and endings, and with D3 chose the arrangement, and but for magnetic metals and some other magnets set the film's thinning and inner displacements and each slab's far face, which DFT holds as they are. r²SCAN+rVV10 in our DFT code (PAW, 480 eV, dipole correction) relaxed up to 6 Å on each side of the interface, and the same atoms of each slab alone, for up to three pairs of endings. The values are those of the pair with the highest work of separation less the cost of its two cuts, which is the potential's less what the bare slabs gain in DFT. Band edges are those of the unstrained bulk crystals in HSE06, plus any spin–orbit shift from r²SCAN in VASP, lined up by the atoms' potentials in each slab's middle, and followed to the interface along any field there.", "check_against_measurements": {"summary": "The valence offsets were compared with published measurements on 103 pairs, whatever face was measured, and the conduction offsets on 40, many of them derived from measured gaps. They were 0.91 and 0.93 eV off (root mean square). Half of the valence offsets were within 0.38 eV, but 19 missed by over 1 eV, and the worst by 3.9 eV. Sorted afterwards, those with a face that is said to be made neutral by a partly filled plane, or with a warning of a field, did no better than predicting no change, and those with a gap of over 6 eV were about 1.2 eV off. The work and the dipole are unchecked. About a fifth of the library was added after this comparison: most of its magnets, ordered alloys and semimetals, every crystal of over 24 atoms, and those with Pr, Nd or a noble gas.", "properties": {"valence offset": {"bar": "missed, with a mean error in a change of 0.92 eV, against a bar of 0.35 and 1.76 for predicting no change", "least_change_taken_as_resolved": "0.95 eV"}, "conduction offset": {"bar": "missed, with a mean error in a change of 0.70 eV, against a bar of 0.35 and 1.42 for predicting no change", "least_change_taken_as_resolved": "0.95 eV"}}}, "known_limit": "Our DFT code often warns that a k-mesh, which is shifted off Γ, lacks the crystal's symmetry. For 107 bulk crystals with that warning, the HSE06 gaps were within 0.1 eV of VASP's. Its effect on the slabs is untested.", "warnings": ["Only those faces of MgB₇ that have small cells were tried, so it may have one of lower energy.", "Nothing tests how far the two crystals would react in time, or whether this interface could be grown. Other faces, endings or oxygen contents can give very different values."], "caution": "Some of these results are doubtful; see the notes after them.", "substrate": {"formula": "MgB7", "space_group": "Imma", "lattice_lengths_A": [5.954, 10.416, 8.092], "face": "(001)", "cells_in_the_ending": 1, "outer_planes_before_relaxing": "Mg, B₆ at 0.7 Å, MgB₂ at 1.0 Å, B₆ at 1.7 Å (the cut goes through a plane of Mg₂, and leaves it partly filled, with Mg)", "on_the_relaxed_bare_face": "each element's outermost atom lies at a depth of 0.0 Å for Mg and 0.8 Å for B", "hse06_gap_eV": 2.15, "r2scan_rvv10_gap_without_spin_orbit_coupling_eV": 1.67, "spin_orbit_coupling_included": false, "bare_ionisation_energy_eV": 5.5, "bare_electron_affinity_eV": 3.35}, "film": {"formula": "RuAs2", "space_group": "Pnnm", "lattice_lengths_A": [5.427, 6.193, 2.992], "face": "(010)", "cells_in_the_ending": 1, "outer_planes_before_relaxing": "As, Ru at 0.8 Å, As at 1.7 Å", "on_the_relaxed_bare_face": "each element's outermost atom lies at a depth of 0.0 Å for As and 1.1 Å for Ru", "note": "The lattice lengths are the unstrained crystal's, and the bare levels the strained film's.", "hse06_gap_eV": 1.0, "r2scan_rvv10_gap_without_spin_orbit_coupling_eV": 0.62, "spin_orbit_coupling_included": true, "bare_ionisation_energy_eV": 5.88, "bare_electron_affinity_eV": 4.88}, "fit": "4 cells of RuAs₂(010) on 1 of MgB₇(001), with [001] along [100], in 62.0 Å² and 224 atoms; the film is strained by −0.5% and −4.0% in the plane and +1.2% along its normal", "values": {"valence_offset_eV": 0.1, "conduction_offset_eV": -1.06, "work_of_separation_J_per_m2": 2.19, "shortest_distance_across_A": 2.0, "interface_dipole_eV": 0.47, "alignment": "between types I and II, as the two valence edges are nearly level"}, "standard_errors": {}, "definitions": {"valence_offset_eV": "The film's valence edge less the substrate's.", "conduction_offset_eV": "The film's conduction edge less the substrate's.", "work_of_separation_J_per_m2": "The energy to part the interface into two relaxed slabs, with the film still strained.", "shortest_distance_across_A": "The shortest distance between an atom of the substrate and one of the film.", "interface_dipole_eV": "How far joining raises the film's levels against the substrate's, from where a common vacuum level puts them."}, "search": ["the learned potential PET-MAD, with D3's dispersion, relaxed 32 placings, and has a work of separation of 2.49 J/m² for this one", "MgB₇ ends, before relaxing and in one cell of its face, in Mg, B₆ at 0.7 Å, MgB₂ at 1.0 Å, B₆ at 1.7 Å (the cut goes through a plane of Mg₂, and leaves it partly filled, with Mg)", "RuAs₂ ends, before relaxing and in one cell of its face, in As, Ru at 0.8 Å, As at 1.7 Å"], "other_endings": [], "bonding": "shortest distance across 2.00 Å (As–B, the film's atom first); contacts within 1.17 times their covalent radii and 0.7 Å of both atoms' shortest: As–B 6.4 per nm² at 2.00–2.15 Å, Ru–B 4.8 per nm² at 2.35–2.54 Å, As–Mg 3.2 per nm² at 2.51–2.87 Å, Ru–Mg 4.8 per nm² at 2.64–2.95 Å", "structure": {"cell_A": [[5.954, 0.0, 0.0], [0.0, 10.416, 0.0], [0.0, 0.0, 53.76]], "symbols": "Mg B B B B B B Mg B B B B B B B B B B B B B B B B Mg B B B B B B Mg Mg B B B B B B Mg B B B B B B B B B B B B B B B B Mg B B B B B B Mg Mg B B B B B B Mg B B B B B B B B B B B B B B B B Mg B B B B B B Mg Mg B B B B B B Mg B B B B B B B B B B B B B B B B Mg B B B B B B Mg As Ru As As Ru As As Ru As As Ru As As Ru As As Ru As As Ru As As Ru As As Ru As As Ru As As Ru As As Ru As As Ru As As Ru As As Ru As As Ru As As Ru As As Ru As As Ru As As Ru As As Ru As As Ru As As Ru As As Ru As As Ru As As Ru As As Ru As As Ru As As Ru As As Ru As As Ru As As Ru As", "substrate_atoms": 128, "positions_from_the_learned_potential_A": [[4.22, 2.6, 6.55], [2.98, 0.79, 7.15], [2.97, 4.41, 7.15], [2.13, 9.78, 7.32], [3.81, 5.86, 7.32], [3.81, 9.76, 7.32], [2.13, 5.84, 7.32], [0.07, 7.79, 7.41], [0.02, 3.44, 7.78], [0.02, 1.77, 7.78], [4.51, 0.82, 8.08], [1.46, 4.35, 8.07], [1.46, 0.85, 8.06], [4.5, 4.39, 8.09], [2.97, 8.66, 8.39], [2.97, 6.96, 8.39], [2.97, 1.75, 8.68], [2.97, 3.46, 8.68], [1.46, 9.61, 8.9], [4.49, 6.02, 8.9], [4.49, 9.6, 8.9], [1.46, 6.01, 8.9], [5.95, 6.73, 9.47], [5.95, 8.89, 9.47], [0.05, 2.6, 9.93], [3.9, 0.68, 9.81], [2.05, 4.53, 9.81], [2.05, 0.68, 9.81], [3.9, 4.53, 9.81], [2.98, 9.58, 9.95], [2.98, 6.04, 9.95], [1.5, 7.81, 10.55], [4.46, 7.81, 10.56], [0.0, 6.07, 11.14], [5.95, 9.55, 11.14], [5.01, 4.54, 11.24], [0.94, 0.66, 11.24], [0.94, 4.55, 11.24], [5.01, 0.66, 11.24], [2.98, 2.6, 11.47], [2.98, 8.94, 11.63], [2.98, 6.68, 11.63], [1.47, 6.02, 12.2], [4.48, 9.6, 12.2], [4.48, 6.02, 12.2], [1.47, 9.6, 12.2], [0.0, 3.48, 12.37], [5.95, 1.73, 12.37], [0.0, 6.94, 12.76], [0.0, 8.68, 12.76], [4.48, 4.39, 12.93], [1.47, 0.81, 12.93], [1.47, 4.39, 12.93], [4.48, 0.81, 12.93], [2.98, 1.48, 13.5], [2.98, 3.73, 13.5], [2.98, 7.81, 13.66], [0.93, 5.87, 13.89], [5.03, 9.75, 13.89], [5.03, 5.87, 13.89], [0.93, 9.75, 13.89], [0.0, 4.35, 13.99], [5.95, 0.86, 13.99], [4.47, 2.6, 14.59], [1.49, 2.6, 14.59], [2.98, 0.86, 15.18], [2.98, 4.35, 15.18], [2.05, 9.75, 15.29], [3.9, 5.87, 15.29], [3.9, 9.75, 15.29], [2.05, 5.87, 15.29], [5.95, 7.81, 15.51], [0.0, 3.73, 15.68], [0.0, 1.48, 15.68], [4.45, 0.81, 16.25], [1.51, 4.39, 16.25], [1.51, 0.81, 16.25], [4.45, 4.39, 16.25], [2.98, 8.68, 16.41], [2.98, 6.94, 16.41], [2.98, 1.73, 16.81], [2.98, 3.48, 16.81], [1.51, 9.6, 16.97], [4.45, 6.02, 16.97], [4.45, 9.6, 16.97], [1.51, 6.02, 16.97], [0.0, 6.68, 17.54], [5.95, 8.94, 17.54], [0.11, 2.58, 17.72], [3.9, 0.68, 17.91], [2.06, 4.54, 17.93], [2.04, 0.67, 17.94], [3.92, 4.54, 17.93], [2.96, 9.55, 18.03], [2.99, 6.06, 18.04], [1.48, 7.81, 18.63], [4.46, 7.82, 18.62], [0.03, 6.05, 19.23], [5.92, 9.58, 19.2], [5.05, 4.53, 19.37], [0.91, 0.67, 19.37], [0.99, 4.52, 19.35], [4.98, 0.7, 19.31], [3.11, 2.67, 19.46], [2.93, 8.87, 19.74], [3.01, 6.74, 19.73], [1.54, 6.03, 20.27], [4.4, 9.62, 20.18], [4.51, 6.01, 20.34], [1.43, 9.58, 20.31], [0.06, 3.46, 20.48], [5.9, 1.74, 20.5], [0.04, 6.96, 20.8], [5.87, 8.67, 20.76], [4.54, 4.37, 21.09], [1.4, 0.79, 21.1], [1.59, 4.41, 21.03], [4.35, 0.85, 20.98], [2.94, 1.64, 21.56], [3.07, 3.53, 21.63], [3.11, 7.4, 21.95], [1.02, 5.94, 21.95], [4.89, 9.76, 21.77], [5.19, 5.91, 21.99], [0.67, 9.74, 21.86], [0.12, 4.4, 21.97], [5.73, 0.83, 22.05], [1.2, 2.45, 22.63], [5.13, 1.86, 47.21], [0.67, 3.58, 46.2], [5.13, 5.35, 45.45], [0.67, 2.76, 44.02], [5.13, 6.23, 43.16], [0.67, 4.52, 42.31], [5.13, 1.9, 40.9], [0.67, 3.64, 40.04], [5.13, 5.37, 39.19], [0.66, 2.77, 37.76], [5.13, 6.24, 36.91], [0.66, 4.51, 36.06], [5.13, 1.9, 34.63], [0.67, 3.64, 33.78], [5.13, 5.37, 32.93], [0.66, 2.77, 31.49], [5.13, 6.24, 30.64], [0.66, 4.51, 29.79], [5.13, 1.91, 28.38], [0.68, 3.65, 27.55], [5.08, 5.41, 26.66], [0.78, 2.6, 25.45], [4.91, 6.19, 24.23], [0.45, 4.42, 23.97], [5.13, 7.06, 47.21], [0.67, 8.79, 46.2], [5.13, 0.14, 45.45], [0.67, 7.96, 44.02], [5.13, 1.03, 43.16], [0.67, 9.72, 42.31], [5.13, 7.11, 40.9], [0.67, 8.85, 40.04], [5.13, 0.16, 39.19], [0.66, 7.98, 37.76], [5.13, 1.03, 36.91], [0.66, 9.72, 36.06], [5.13, 7.11, 34.63], [0.67, 8.85, 33.78], [5.13, 0.16, 32.93], [0.66, 7.98, 31.49], [5.13, 1.03, 30.64], [0.66, 9.72, 29.79], [5.12, 7.11, 28.38], [0.65, 8.83, 27.51], [5.15, 0.17, 26.67], [0.55, 7.86, 25.26], [5.32, 1.02, 24.38], [0.91, 9.67, 23.82], [2.15, 1.86, 47.21], [3.64, 3.58, 46.2], [2.15, 5.35, 45.45], [3.64, 2.76, 44.02], [2.15, 6.23, 43.16], [3.64, 4.52, 42.31], [2.15, 1.9, 40.9], [3.64, 3.64, 40.04], [2.15, 5.37, 39.19], [3.64, 2.77, 37.76], [2.15, 6.24, 36.91], [3.64, 4.51, 36.06], [2.15, 1.9, 34.63], [3.64, 3.64, 33.78], [2.15, 5.37, 32.93], [3.64, 2.77, 31.49], [2.15, 6.24, 30.64], [3.64, 4.51, 29.79], [2.17, 1.93, 28.4], [3.66, 3.65, 27.51], [2.13, 5.4, 26.62], [3.75, 2.76, 25.24], [1.97, 6.21, 24.2], [3.39, 4.41, 23.53], [2.15, 7.06, 47.21], [3.64, 8.79, 46.2], [2.15, 0.14, 45.45], [3.64, 7.96, 44.02], [2.15, 1.03, 43.16], [3.64, 9.72, 42.31], [2.15, 7.11, 40.9], [3.64, 8.85, 40.04], [2.15, 0.16, 39.19], [3.64, 7.98, 37.76], [2.15, 1.03, 36.91], [3.64, 9.72, 36.06], [2.15, 7.11, 34.63], [3.64, 8.85, 33.78], [2.15, 0.16, 32.93], [3.64, 7.98, 31.49], [2.15, 1.03, 30.64], [3.64, 9.72, 29.79], [2.15, 7.1, 28.36], [3.63, 8.83, 27.5], [2.19, 0.17, 26.72], [3.56, 7.93, 25.19], [2.35, 1.02, 24.48], [3.8, 9.73, 23.56]], "relaxed_positions_A": [[4.22, 2.6, 6.55], [2.98, 0.79, 7.15], [2.97, 4.41, 7.15], [2.13, 9.78, 7.32], [3.81, 5.86, 7.32], [3.81, 9.76, 7.32], [2.13, 5.84, 7.32], [0.07, 7.79, 7.41], [0.02, 3.44, 7.78], [0.02, 1.77, 7.78], [4.51, 0.82, 8.08], [1.46, 4.35, 8.07], [1.46, 0.85, 8.06], [4.5, 4.39, 8.09], [2.97, 8.66, 8.39], [2.97, 6.96, 8.39], [2.97, 1.75, 8.68], [2.97, 3.46, 8.68], [1.46, 9.61, 8.9], [4.49, 6.02, 8.9], [4.49, 9.6, 8.9], [1.46, 6.01, 8.9], [5.95, 6.73, 9.47], [5.95, 8.89, 9.47], [0.05, 2.6, 9.93], [3.9, 0.68, 9.81], [2.05, 4.53, 9.81], [2.05, 0.68, 9.81], [3.9, 4.53, 9.81], [2.98, 9.58, 9.95], [2.98, 6.04, 9.95], [1.5, 7.81, 10.55], [4.46, 7.81, 10.56], [0.0, 6.07, 11.14], [5.95, 9.55, 11.14], [5.01, 4.54, 11.24], [0.94, 0.66, 11.24], [0.94, 4.55, 11.24], [5.01, 0.66, 11.24], [2.98, 2.6, 11.47], [2.98, 8.94, 11.63], [2.98, 6.68, 11.63], [1.47, 6.02, 12.2], [4.48, 9.6, 12.2], [4.48, 6.02, 12.2], [1.47, 9.6, 12.2], [0.0, 3.48, 12.37], [5.95, 1.73, 12.37], [0.0, 6.94, 12.76], [0.0, 8.68, 12.76], [4.48, 4.39, 12.93], [1.47, 0.81, 12.93], [1.47, 4.39, 12.93], [4.48, 0.81, 12.93], [2.98, 1.48, 13.5], [2.98, 3.73, 13.5], [2.98, 7.81, 13.66], [0.93, 5.87, 13.89], [5.03, 9.75, 13.89], [5.03, 5.87, 13.89], [0.93, 9.75, 13.89], [0.0, 4.35, 13.99], [5.95, 0.86, 13.99], [4.47, 2.6, 14.59], [1.49, 2.6, 14.59], [2.98, 0.86, 15.18], [2.98, 4.35, 15.18], [2.05, 9.75, 15.29], [3.9, 5.87, 15.29], [3.9, 9.75, 15.29], [2.05, 5.87, 15.29], [5.95, 7.81, 15.51], [0.0, 3.73, 15.68], [0.0, 1.48, 15.68], [4.45, 0.81, 16.25], [1.51, 4.39, 16.25], [1.51, 0.81, 16.25], [4.45, 4.39, 16.25], [2.98, 8.68, 16.41], [2.98, 6.94, 16.41], [2.98, 1.73, 16.81], [2.98, 3.48, 16.81], [1.51, 9.6, 16.97], [4.45, 6.02, 16.97], [4.45, 9.6, 16.97], [1.51, 6.02, 16.97], [0.0, 6.68, 17.54], [5.95, 8.94, 17.54], [0.13, 2.59, 17.72], [3.89, 0.67, 17.91], [2.06, 4.55, 17.93], [2.04, 0.67, 17.94], [3.92, 4.55, 17.93], [2.96, 9.55, 18.04], [2.99, 6.07, 18.04], [1.47, 7.81, 18.65], [4.47, 7.82, 18.65], [0.03, 6.06, 19.24], [5.92, 9.59, 19.21], [5.06, 4.54, 19.38], [0.9, 0.68, 19.38], [0.99, 4.53, 19.36], [4.99, 0.71, 19.32], [3.16, 2.66, 19.46], [2.93, 8.91, 19.74], [3.01, 6.71, 19.72], [1.54, 6.03, 20.28], [4.4, 9.63, 20.2], [4.52, 6.01, 20.33], [1.44, 9.6, 20.32], [0.05, 3.47, 20.49], [5.9, 1.75, 20.49], [0.04, 6.96, 20.81], [5.88, 8.69, 20.78], [4.54, 4.37, 21.1], [1.41, 0.81, 21.1], [1.6, 4.4, 21.05], [4.35, 0.87, 20.98], [2.93, 1.66, 21.57], [3.07, 3.54, 21.64], [3.13, 7.33, 21.97], [1.01, 5.95, 21.96], [4.9, 9.79, 21.78], [5.19, 5.92, 22.01], [0.68, 9.78, 21.89], [0.12, 4.41, 21.98], [5.71, 0.87, 22.08], [1.21, 2.43, 22.68], [5.13, 1.83, 47.31], [0.67, 3.55, 46.3], [5.13, 5.32, 45.55], [0.67, 2.73, 44.12], [5.13, 6.21, 43.26], [0.67, 4.49, 42.41], [5.13, 1.88, 41.0], [0.67, 3.61, 40.14], [5.13, 5.34, 39.29], [0.66, 2.74, 37.86], [5.13, 6.22, 37.01], [0.66, 4.48, 36.16], [5.13, 1.88, 34.73], [0.67, 3.61, 33.88], [5.13, 5.34, 33.03], [0.66, 2.74, 31.59], [5.13, 6.22, 30.74], [0.66, 4.48, 29.89], [5.13, 1.88, 28.47], [0.68, 3.63, 27.64], [5.09, 5.38, 26.75], [0.76, 2.61, 25.51], [4.92, 6.18, 24.33], [0.46, 4.42, 24.02], [5.13, 7.04, 47.31], [0.67, 8.76, 46.3], [5.13, 0.11, 45.55], [0.67, 7.94, 44.12], [5.13, 1.0, 43.26], [0.67, 9.7, 42.41], [5.13, 7.09, 41.0], [0.67, 8.82, 40.14], [5.13, 0.14, 39.29], [0.66, 7.95, 37.86], [5.13, 1.01, 37.01], [0.66, 9.69, 36.16], [5.13, 7.09, 34.73], [0.67, 8.82, 33.88], [5.13, 0.14, 33.03], [0.66, 7.95, 31.59], [5.13, 1.01, 30.74], [0.66, 9.69, 29.89], [5.11, 7.09, 28.47], [0.65, 8.8, 27.61], [5.14, 0.13, 26.76], [0.55, 7.83, 25.33], [5.32, 1.0, 24.49], [0.9, 9.66, 23.88], [2.15, 1.83, 47.31], [3.64, 3.55, 46.3], [2.15, 5.32, 45.55], [3.64, 2.73, 44.12], [2.15, 6.21, 43.26], [3.64, 4.49, 42.41], [2.15, 1.88, 41.0], [3.64, 3.61, 40.14], [2.15, 5.34, 39.29], [3.64, 2.74, 37.86], [2.15, 6.22, 37.01], [3.64, 4.48, 36.16], [2.15, 1.88, 34.73], [3.64, 3.61, 33.88], [2.15, 5.34, 33.03], [3.64, 2.74, 31.59], [2.15, 6.22, 30.74], [3.64, 4.48, 29.89], [2.17, 1.9, 28.49], [3.66, 3.63, 27.6], [2.14, 5.37, 26.71], [3.75, 2.75, 25.32], [1.99, 6.2, 24.29], [3.4, 4.39, 23.59], [2.15, 7.04, 47.31], [3.64, 8.76, 46.3], [2.15, 0.11, 45.55], [3.64, 7.94, 44.12], [2.15, 1.0, 43.26], [3.64, 9.7, 42.41], [2.15, 7.09, 41.0], [3.64, 8.82, 40.14], [2.15, 0.14, 39.29], [3.64, 7.95, 37.86], [2.15, 1.01, 37.01], [3.64, 9.69, 36.16], [2.15, 7.09, 34.73], [3.64, 8.82, 33.88], [2.15, 0.14, 33.03], [3.64, 7.95, 31.59], [2.15, 1.01, 30.74], [3.64, 9.69, 29.89], [2.15, 7.08, 28.45], [3.63, 8.81, 27.59], [2.17, 0.14, 26.81], [3.56, 7.94, 25.2], [2.34, 1.0, 24.58], [3.81, 9.76, 23.61]], "largest_force_eV_per_A": 0.052}, "notes_on_the_results": {"warnings": ["Alone, the slab of MgB₇ has states deep in its gap, as a face that isn't fully reconstructed does. Its bare levels, the dipole and the work may therefore be far from a real surface's, and so may the line-up where the crystals hardly bond."]}, "run_times": ["structure search with the learned potential PET-MAD and D3 (224 atoms): 527 s on 16 vCPUs (AMD EPYC).", "r²SCAN+rVV10 potentials and edges of a bulk crystal in our DFT code, 2 runs (6 to 32 atoms): 9 to 11 s each on 16 vCPUs (AMD EPYC, Intel Xeon).", "HSE06 band edges of a bulk crystal in our DFT code, 2 runs (6 to 32 atoms): 8 to 22 s each on 16 vCPUs (AMD EPYC, Intel Xeon).", "r²SCAN+rVV10 relaxation of a slab in our DFT code, 3 runs (96 to 224 atoms): 75 to 1,122 s each on 16 vCPUs (AMD EPYC).", "r²SCAN+rVV10 single point of a slab in our DFT code, 3 runs (96 to 224 atoms): 44 to 446 s each on 16 vCPUs (AMD EPYC)."]}